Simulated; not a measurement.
{"subject": "Diffusion of C as an interstitial along the Σ11 (113)[1-10] symmetric tilt boundary of NiSi2 (fluorite)", "series": ["Interstitials diffusing along the Σ11 (113)[1-10] symmetric tilt boundary of NiSi2 (fluorite), in which the moving element changes", "Diffusion of C as an interstitial along grain boundaries of NiSi2 (fluorite), in which the boundary changes"], "method": "Plane-wave PAW r²SCAN, at a cutoff of 480 eV, with no spin–orbit coupling, zero-point energy, tunnelling or entropy. The periodic cell has 126 sites and one defect, 8.5 Å from its images. Its size is fixed, as are the atoms at its second boundary, 11.7 Å away. The perfect crystal's cell has 96 sites, and meshes that are about as dense. A learned potential proposed the defect's forms and the hops between them, some of several atoms at once, within about 4.5 Å of the boundary. An optimiser of ours then relaxed on r²SCAN's forces the forms that might be lowest, and the forms and saddles of the lowest routes, aiming at 0.03 eV/Å, on 5 k-points and with a Gaussian smearing of 0.25 eV. Those runs had no spin. Hops in which atoms pass from site to site in a ring round the cell, or that take an antisite about half its width from the rest of the defect, were left out. Each relaxed hop was traced from end to end, in steps that move no atom by more than about 1 Å, so a short one may have no points but its ends and its top. No frequencies were calculated. Each energy is a single point on 35 k-points, with a search for lower electronic states, extrapolated from a smearing of 0.15 eV. There the program solves a few k-points and interpolates to the rest, and the search's trials take a coarser mesh. The other methods are such single points on r²SCAN's deciding structures, on 35 k-points, scaled to their own volume of NiSi2: PBEsol (390 eV, lengths × 1.0007) and RPBE (390 eV, lengths × 1.0174). Lengths, charges and moments are r²SCAN's. A route is a chain of hops that carries C on without end, at least partly along the named direction, and its migration barrier is its highest point over that defect's lowest form. Each migration barrier counts from the lowest state in its own cell, so where the boundary binds the mover it can have a higher one than the crystal and still carry more.", "known_errors": "In random cases without a gap, a second search, twice as hard and on another potential, changed the easiest direction's value by 0.03 eV on average (2% of the mean value), and by over 0.1 eV in 4 of 32, and the other direction's by 0.02 eV on average (1% of the mean value), and by over 0.1 eV in 3 of 32. In tests, mostly of metals' grain boundaries, a new search in a cell of about twice the area changed the easiest direction's value by 0.15 eV on average (8% of the mean value), and by over 0.1 eV in 7 of 12, and the other direction's by 0.13 eV on average (6% of the mean value), and by over 0.1 eV in 3 of 11. One ordered boundary or interface at 0 K isn't a real one, which is more disordered and has many routes. ", "lab_check": "Too few measurements could be compared to pass or fail our migration barriers in conducting compounds. The mean error of r²SCAN was 1.56 eV for 3 loosely measured activation energies of guests in films of TiN (205% of their size, with all of ours too high). Such measurements disagree widely, and a film may have open gaps between its grains.", "clean_boundary": {"method": "r²SCAN", "crystal": "fluorite", "sigma": 11, "disorientation_deg": 50.48, "energy_J_m2": 0.734, "excess_volume_A": 0.31, "work_of_separation_J_m2": 2.15, "roomiest_hole_radius_A": 2.31, "roomiest_hole_radius_in_the_bulk_A": 2.33, "repeat_in_coincidence_cells": 1, "found_by": "A search of 2,707 trials on interatomic potentials, ranked by the learned PET-MAD, varied the grains' slide, the boundary's number of atoms and its repeat, at the crystal's composition. r²SCAN relaxed the lowest candidates, and this is the lowest of those that ended soundly, or the simplest that ties with it.", "parted_faces": "That work of separation is to the faces that its cut leaves. "}, "doubts": ["Some of these results are doubtful; see the notes after them."], "in_the_perfect_crystal": [{"defect": "C as an interstitial", "searched": {"PET-MAD": {"starts": 19, "forms": 1, "paths": 28}, "r²SCAN": {"forms": 1, "paths": 3, "further_tops_looked_at": 5}}, "forms": [{"form": "A", "C": {"neighbours_A": {"Si": [1.78, 1.85, 1.86], "Ni": [1.91]}, "next_atom_beyond_those_A": 2.6, "Voronoi_volume_A3": 10.0, "Bader_charge_e": -2.5}, "over_the_lowest_form_eV": {"r²SCAN": 0.0}}], "main_hops": [{"hop": 1, "between_forms": ["A", "A"], "atoms_that_move_A": [["C", 0.8]], "C_at_the_top": {"neighbours_A": {"Si": [1.82, 1.82, 2.06, 2.09], "Ni": [1.9]}, "next_atom_beyond_those_A": 2.88, "Voronoi_volume_A3": 9.7, "Bader_charge_e": -2.49}, "top_over_its_two_ends_eV": {"r²SCAN": [0.15, 0.15]}, "top_over_the_lowest_form_eV": {"r²SCAN": 0.15}}, {"hop": 2, "between_forms": ["A", "A"], "atoms_that_move_A": [["C", 1.4]], "C_at_the_top": {"neighbours_A": {"Si": [1.76, 1.76], "Ni": [1.83]}, "next_atom_beyond_those_A": 2.72, "Voronoi_volume_A3": 11.3, "Bader_charge_e": -2.02}, "top_over_its_two_ends_eV": {"r²SCAN": [0.52, 0.52]}, "top_over_the_lowest_form_eV": {"r²SCAN": 0.52}}, {"hop": 3, "between_forms": ["A", "A"], "atoms_that_move_A": [["C", 1.23], ["Si", 0.88]], "C_at_the_top": {"neighbours_A": {"Si": [1.76, 1.76], "Ni": [2.1, 2.14]}, "next_atom_beyond_those_A": 2.62, "Voronoi_volume_A3": 10.1, "Bader_charge_e": -2.24}, "top_over_its_two_ends_eV": {"r²SCAN": [0.57, 0.57]}, "top_over_the_lowest_form_eV": {"r²SCAN": 0.57}}], "lowest_route_in_any_direction": {"hops_in_a_repeat": 4, "repeat_A": 3.8, "highest_hop": 3, "migration_barrier_eV": {"r²SCAN": 0.57, "PBEsol": 0.5, "RPBE": 0.45}}}], "at_the_boundary": [{"defect": "C as an interstitial", "searched": {"PET-MAD": {"starts": 83, "forms": 79, "paths": 512}, "r²SCAN": {"forms": 23, "paths": 13, "further_tops_looked_at": 56}}, "forms": [{"form": "A", "C": {"height_A": 0.42, "neighbours_A": {"Si": [1.84, 1.86, 1.87], "Ni": [2.02]}, "next_atom_beyond_those_A": 2.74, "Voronoi_volume_A3": 11.2, "Bader_charge_e": -2.35}, "atoms_between_sites": ["C", "Si", "Si", "Si", "Si", "Si", "Si"], "host_atoms_well_off_their_sites": 6, "over_the_lowest_form_eV": {"r²SCAN": 0.0}}, {"form": "B", "C": {"height_A": 0.42, "neighbours_A": {"Si": [1.84, 1.86, 1.87], "Ni": [2.02]}, "next_atom_beyond_those_A": 2.74, "Voronoi_volume_A3": 11.2, "Bader_charge_e": -2.35}, "atoms_between_sites": ["C", "Si"], "host_atoms_well_off_their_sites": 1, "over_the_lowest_form_eV": {"r²SCAN": 0.02}}, {"form": "C", "C": {"height_A": 1.11, "neighbours_A": {"Si": [1.81, 1.85, 1.98], "Ni": [2.02, 2.08]}, "next_atom_beyond_those_A": 2.99, "Voronoi_volume_A3": 10.4, "Bader_charge_e": -2.29}, "over_the_lowest_form_eV": {"r²SCAN": 0.34}}, {"form": "D", "C": {"height_A": 0.01, "neighbours_A": {"Si": [1.87, 1.88, 1.88], "Ni": [1.91]}, "next_atom_beyond_those_A": 2.95, "Voronoi_volume_A3": 10.5}, "over_the_lowest_form_eV": {"r²SCAN": 0.46}}, {"form": "E", "C": {"height_A": 0.05, "neighbours_A": {"Si": [1.8, 1.84], "Ni": [2.01, 2.08]}, "next_atom_beyond_those_A": 2.62, "Voronoi_volume_A3": 11.8, "Bader_charge_e": -1.97}, "atoms_between_sites": ["C", "Si", "Si"], "host_atoms_well_off_their_sites": 2, "over_the_lowest_form_eV": {"r²SCAN": 0.64}}, {"form": "F", "C": {"height_A": 0.87, "neighbours_A": {"Si": [1.82, 1.85, 1.88], "Ni": [1.92]}, "next_atom_beyond_those_A": 2.87, "Voronoi_volume_A3": 11.0}, "over_the_lowest_form_eV": {"r²SCAN": 0.77}}, {"form": "G", "C": {"height_A": 0.0, "neighbours_A": {"Si": [1.87, 1.87, 1.94], "Ni": [2.08, 2.12]}, "next_atom_beyond_those_A": 2.93, "Voronoi_volume_A3": 9.9, "Bader_charge_e": -2.39}, "over_the_lowest_form_eV": {"r²SCAN": 1.02}}, {"form": "H", "C": {"height_A": 0.7, "neighbours_A": {"Si": [1.84, 1.84, 1.93], "Ni": [2.14, 2.14]}, "next_atom_beyond_those_A": 2.97, "Voronoi_volume_A3": 9.9, "Bader_charge_e": -2.39}, "atoms_between_sites": ["C", "Si", "Si", "Si"], "host_atoms_well_off_their_sites": 2, "over_the_lowest_form_eV": {"r²SCAN": 1.16}}, {"form": "I", "C": {"height_A": 1.04, "neighbours_A": {"Si": [1.88, 1.9, 1.92], "Ni": [2.1, 2.16]}, "next_atom_beyond_those_A": 2.88, "Voronoi_volume_A3": 10.1, "Bader_charge_e": -2.23}, "atoms_between_sites": ["C", "Si", "Si"], "host_atoms_well_off_their_sites": 2, "over_the_lowest_form_eV": {"r²SCAN": 1.27}}, {"form": "J", "C": {"height_A": 0.32, "neighbours_A": {"Si": [1.82, 1.86, 1.97], "Ni": [1.93, 2.13]}, "next_atom_beyond_those_A": 2.72, "Voronoi_volume_A3": 9.5, "Bader_charge_e": -2.37}, "atoms_between_sites": ["C", "Si", "Si"], "host_atoms_well_off_their_sites": 2, "over_the_lowest_form_eV": {"r²SCAN": 1.61}}, {"form": "K", "C": {"height_A": 0.69, "neighbours_A": {"Si": [1.76, 1.79], "Ni": [2.0, 2.07]}, "next_atom_beyond_those_A": 2.86, "Voronoi_volume_A3": 12.8}, "atoms_between_sites": ["C", "Si", "Si"], "host_atoms_well_off_their_sites": 2, "over_the_lowest_form_eV": {"r²SCAN": 1.69}}, {"form": "L", "C": {"height_A": 0.01, "neighbours_A": {"Si": [1.78, 1.9, 1.92], "Ni": [1.88]}, "next_atom_beyond_those_A": 3.03, "Voronoi_volume_A3": 11.8}, "over_the_lowest_form_eV": {"r²SCAN": 1.87}}], "main_hops": [{"hop": 1, "between_forms": ["E", "C"], "atoms_that_move_A": [["C", 1.48], ["Si", 1.07], ["Si", 1.01]], "C_at_the_top": {"height_A": 0.64, "neighbours_A": {"Si": [1.77, 1.8], "Ni": [1.88]}, "next_atom_beyond_those_A": 2.49, "Voronoi_volume_A3": 12.8, "Bader_charge_e": -1.93}, "top_over_its_two_ends_eV": {"r²SCAN": [0.42, 0.71]}, "top_over_the_lowest_form_eV": {"r²SCAN": 1.05}}, {"hop": 2, "between_forms": ["B", "I"], "atoms_that_move_A": [["C", 1.94], ["Si", 0.85]], "C_at_the_top": {"height_A": 1.2, "neighbours_A": {"Si": [1.9, 2.11, 2.12, 2.35], "Ni": [1.98, 2.09]}, "next_atom_beyond_those_A": 2.65, "Voronoi_volume_A3": 10.1, "Bader_charge_e": -1.85}, "top_over_its_two_ends_eV": {"r²SCAN": [1.58, 0.33]}, "top_over_the_lowest_form_eV": {"r²SCAN": 1.6}}, {"hop": 3, "between_forms": ["J", "I"], "atoms_that_move_A": [["C", 1.57]], "C_at_the_top": {"height_A": 1.06, "neighbours_A": {"Ni": [1.85], "Si": [1.88, 1.88, 2.19]}, "next_atom_beyond_those_A": 2.56, "Voronoi_volume_A3": 11.1, "Bader_charge_e": -1.97}, "top_over_its_two_ends_eV": {"r²SCAN": [0.1, 0.43]}, "top_over_the_lowest_form_eV": {"r²SCAN": 1.7}}, {"hop": 4, "between_forms": ["E", "J"], "atoms_that_move_A": [["C", 1.35]], "C_at_the_top": {"height_A": 0.18, "neighbours_A": {"Si": [1.85, 1.93, 2.07, 2.33], "Ni": [1.97, 2.06]}, "next_atom_beyond_those_A": 2.73, "Voronoi_volume_A3": 9.0, "Bader_charge_e": -2.27}, "top_over_its_two_ends_eV": {"r²SCAN": [1.08, 0.11]}, "top_over_the_lowest_form_eV": {"r²SCAN": 1.71}}, {"hop": 5, "between_forms": ["B", "H"], "atoms_that_move_A": [["C", 1.47], ["Si", 0.91], ["Si", 0.81]], "C_at_the_top": {"height_A": 0.67, "neighbours_A": {"Si": [1.81, 1.92, 2.0], "Ni": [2.04]}, "next_atom_beyond_those_A": 2.56, "Voronoi_volume_A3": 10.4, "Bader_charge_e": -2.22}, "top_over_its_two_ends_eV": {"r²SCAN": [1.7, 0.56]}, "top_over_the_lowest_form_eV": {"r²SCAN": 1.72}}, {"hop": 6, "between_forms": ["L", "K"], "atoms_that_move_A": [["Si", 0.88], ["C", 0.83]], "C_at_the_top": {"height_A": 0.01, "neighbours_A": {"Si": [1.78, 1.9, 1.92], "Ni": [1.88]}, "next_atom_beyond_those_A": 3.03, "Voronoi_volume_A3": 11.8}, "top": "Its higher end, as no barrier was found between the two.", "top_over_its_two_ends_eV": {"r²SCAN": [0.0, 0.18]}, "top_over_the_lowest_form_eV": {"r²SCAN": 1.87}}, {"hop": 7, "between_forms": ["L", "F"], "atoms_that_move_A": [["C", 1.08]], "C_at_the_top": {"height_A": 0.21, "neighbours_A": {"Si": [1.78, 1.87, 2.04], "Ni": [1.86]}, "next_atom_beyond_those_A": 2.78, "Voronoi_volume_A3": 11.8}, "top_over_its_two_ends_eV": {"r²SCAN": [0.02, 1.11]}, "top_over_the_lowest_form_eV": {"r²SCAN": 1.89}}, {"hop": 8, "between_forms": ["D", "G"], "atoms_that_move_A": [["C", 2.09]], "C_at_the_top": {"height_A": 0.0, "neighbours_A": {"Si": [1.79, 1.79], "Ni": [1.88]}, "next_atom_beyond_those_A": 2.38, "Voronoi_volume_A3": 11.7, "Bader_charge_e": -1.94}, "top_over_its_two_ends_eV": {"r²SCAN": [1.43, 0.87]}, "top_over_the_lowest_form_eV": {"r²SCAN": 1.89}}], "lowest_route_along_[1-10]": {"hops_in_a_repeat": 5, "repeat_A": {"[1-10]": 3.81, "[33-2]": 0.0}, "highest_hop": 4, "migration_barrier_eV": {"r²SCAN": 1.71, "PBEsol": 1.49, "RPBE": 1.44}}, "lowest_route_along_[33-2]": {"hops_in_a_repeat": 9, "repeat_A": {"[1-10]": 5.71, "[33-2]": 6.32}, "highest_hop": 8, "migration_barrier_eV": {"r²SCAN": 1.89, "PBEsol": 1.79, "RPBE": 1.55}}}], "result": {"in the perfect crystal": {"migration_barrier_eV": {"r²SCAN": 0.57, "PBEsol": 0.5, "RPBE": 0.45}}, "along [1-10]": {"migration_barrier_eV": {"r²SCAN": 1.71, "PBEsol": 1.49, "RPBE": 1.44}}, "along [33-2]": {"migration_barrier_eV": {"r²SCAN": 1.89, "PBEsol": 1.79, "RPBE": 1.55}}, "segregation_energy_eV_negative_if_bound": {"r²SCAN": -2.18, "PBEsol": -2.03, "RPBE": -1.88}, "easiest_top_over_the_lowest_state_in_the_perfect_crystal_eV": {"r²SCAN": -0.46, "PBEsol": -0.54, "RPBE": -0.44}, "easiest_direction_less_the_perfect_crystal_eV": {"r²SCAN": 1.15, "PBEsol": 1.0, "RPBE": 0.99}, "agreement": "The methods agree on the sign. In r²SCAN, PBEsol and RPBE the migration barrier is higher along the boundary. They span 0.16 eV, or 14% of the largest.", "with_the_segregation_energy_counted": {"about": "That difference plus the segregation energy is the change in the activation energy of the flux that this defect carries, while it's dilute and in equilibrium with the perfect crystal. A strongly bound one soon fills its sites, and then gains less. Another defect may carry more.", "easiest_direction_less_the_perfect_crystal_eV": {"r²SCAN": -1.03, "PBEsol": -1.04, "RPBE": -0.9}, "agreement": "The methods agree on the sign. In r²SCAN, PBEsol and RPBE that flux has a lower activation energy along the boundary. They span 0.14 eV, or 13% of the largest."}, "log10_rates": {"about": "The common logarithm of (kT/h) exp(−E/kT), per second, with that migration barrier as E. The prefactor is assumed, and entropies and correlation are left out, so it may be off by a few powers of ten. It's for a defect that is already there.", "at_100_C": {"easiest direction": {"r²SCAN": -10.2, "PBEsol": -7.2, "RPBE": -6.6, "spread": 3.6}, "perfect crystal": {"r²SCAN": 5.2, "PBEsol": 6.1, "RPBE": 6.8, "spread": 1.6}}, "at_400_C": {"easiest direction": {"r²SCAN": 0.3, "PBEsol": 2.0, "RPBE": 2.4, "spread": 2.1}, "perfect crystal": {"r²SCAN": 8.9, "PBEsol": 9.4, "RPBE": 9.8, "spread": 0.9}}}}, "structures": {"of": "C as an interstitial, at the boundary, relaxed in r²SCAN", "cell_A": [[5.7128, -6.3158, 0.0], [5.7128, 6.3158, 0.0], [0.0, 0.0, 23.3645]], "boundary_at_z_A": 11.68, "symbols": "Si Ni Si Si Ni Ni Si Si Ni Si Si Ni Ni Si Si Ni Si Si Ni Ni Si Si Si Ni Si Si Ni Si Si Ni Si Si Ni Si Si Ni Si Si Si Ni Si Ni Si Si Ni Si Si Ni Si Si Ni Si Si Ni Si Si Si Si Ni Si Si Ni Si Si Ni Si Si Ni Si Si Ni Si Si Si Ni Si Ni Si Si Ni Si Si Ni Si Si Ni Si Si Ni Si Si Si Si Ni Si Si Ni Si Si Ni Si Si Ni Si Si Ni Si Si Si Ni Si Ni Si Si Ni Si Si Ni Si Si Ni Si Si Ni Si Si C", "lowest_form_A": [[1.29, 2.95, 0.0], [1.74, 0.5, 0.0], [3.23, 4.45, 0.0], [5.58, 6.23, 1.33], [1.96, 3.96, 1.94], [1.96, 3.96, 21.42], [5.58, 6.23, 22.03], [5.1, 2.95, 0.0], [5.55, 0.5, 0.0], [7.04, 4.45, 0.0], [9.38, 6.23, 1.33], [5.77, 3.96, 1.94], [5.77, 3.96, 21.42], [9.38, 6.23, 22.03], [8.91, 2.95, 0.0], [9.36, 0.5, 0.0], [10.85, 4.45, 0.0], [13.19, 6.23, 1.33], [9.58, 3.96, 1.94], [9.58, 3.96, 21.42], [13.19, 6.23, 22.03], [1.86, 1.62, 2.09], [3.83, 3.44, 3.06], [3.78, 1.08, 3.35], [1.88, 5.13, 3.86], [1.87, 0.52, 4.55], [3.78, 4.6, 5.14], [3.78, 2.29, 5.34], [1.88, 4.04, 6.31], [1.86, 1.71, 6.5], [3.77, 5.78, 7.1], [3.73, 1.12, 7.75], [1.86, 5.26, 8.33], [1.87, 2.9, 8.55], [3.76, 4.71, 9.53], [3.76, 2.31, 9.63], [-0.12, 0.11, 10.36], [1.57, 1.9, 11.65], [3.54, 3.52, 11.65], [3.66, 5.88, 11.68], [-0.1, 0.14, 13.02], [3.98, 2.43, 13.63], [3.75, 4.8, 13.81], [2.02, 2.92, 14.75], [1.89, 5.28, 15.06], [3.86, 1.2, 15.53], [3.82, 5.8, 16.27], [1.95, 1.74, 16.82], [1.92, 4.05, 17.04], [3.84, 2.3, 18.02], [3.82, 4.61, 18.23], [1.92, 0.55, 18.8], [1.92, 5.14, 19.51], [3.81, 1.09, 20.02], [3.84, 3.44, 20.31], [1.88, 1.63, 21.28], [5.67, 1.62, 2.09], [7.64, 3.43, 3.06], [7.59, 1.09, 3.36], [5.69, 5.13, 3.86], [5.69, 0.53, 4.57], [7.59, 4.58, 5.14], [7.58, 2.28, 5.36], [5.68, 4.03, 6.3], [5.67, 1.71, 6.56], [7.57, 5.77, 7.1], [7.58, 1.2, 7.84], [5.68, 5.21, 8.33], [5.68, 2.89, 8.59], [7.52, 4.68, 9.62], [7.52, 2.34, 9.86], [3.62, 0.05, 10.37], [5.54, 1.53, 10.86], [6.94, 3.53, 11.82], [7.48, 5.86, 11.7], [3.75, 0.1, 13.03], [7.74, 2.39, 13.64], [7.64, 4.76, 13.82], [5.82, 2.92, 14.77], [5.71, 5.25, 15.04], [7.65, 1.22, 15.57], [7.63, 5.8, 16.27], [5.74, 1.74, 16.83], [5.73, 4.05, 17.06], [7.65, 2.31, 18.01], [7.64, 4.61, 18.23], [5.72, 0.54, 18.8], [5.72, 5.14, 19.51], [7.62, 1.09, 20.01], [7.65, 3.44, 20.31], [5.69, 1.63, 21.28], [9.47, 1.62, 2.08], [11.45, 3.44, 3.06], [11.38, 1.08, 3.35], [9.5, 5.13, 3.86], [9.49, 0.54, 4.58], [11.39, 4.6, 5.15], [11.37, 2.29, 5.35], [9.49, 4.01, 6.34], [9.48, 1.72, 6.58], [11.37, 5.77, 7.12], [11.4, 1.17, 7.81], [9.46, 5.18, 8.36], [9.48, 2.84, 8.7], [11.38, 4.62, 9.56], [11.51, 2.33, 9.73], [7.51, 0.02, 10.38], [8.94, 1.9, 11.72], [10.89, 3.3, 11.69], [11.27, 5.7, 11.65], [7.48, 0.12, 13.05], [11.61, 2.37, 13.62], [11.42, 4.68, 13.78], [9.64, 2.88, 14.74], [9.54, 5.24, 15.06], [11.48, 1.2, 15.55], [11.44, 5.8, 16.28], [9.56, 1.73, 16.83], [9.54, 4.04, 17.05], [11.46, 2.3, 18.01], [11.44, 4.6, 18.24], [9.54, 0.55, 18.8], [9.53, 5.14, 19.51], [11.44, 1.09, 20.01], [11.46, 3.44, 20.31], [9.5, 1.63, 21.27], [5.23, 2.85, 12.1]], "top_of_the_easiest_route_A": [[1.29, 2.95, 0.0], [1.74, 0.5, 0.0], [3.23, 4.45, 0.0], [5.58, 6.23, 1.33], [1.96, 3.96, 1.94], [1.96, 3.96, 21.42], [5.58, 6.23, 22.03], [5.1, 2.95, 0.0], [5.55, 0.5, 0.0], [7.04, 4.45, 0.0], [9.38, 6.23, 1.33], [5.77, 3.96, 1.94], [5.77, 3.96, 21.42], [9.38, 6.23, 22.03], [8.91, 2.95, 0.0], [9.36, 0.5, 0.0], [10.85, 4.45, 0.0], [13.19, 6.23, 1.33], [9.58, 3.96, 1.94], [9.58, 3.96, 21.42], [13.19, 6.23, 22.03], [1.88, 1.62, 2.09], [3.84, 3.41, 3.05], [3.8, 1.05, 3.36], [1.93, 5.11, 3.86], [1.92, 0.5, 4.6], [3.84, 4.54, 5.13], [3.83, 2.24, 5.35], [1.95, 3.96, 6.32], [1.97, 1.65, 6.62], [3.84, 5.71, 7.1], [3.9, 1.06, 7.85], [1.96, 5.13, 8.35], [2.02, 2.81, 8.65], [3.84, 4.62, 9.64], [3.97, 2.2, 9.83], [0.03, -0.08, 10.4], [2.08, 1.43, 10.97], [3.05, 3.78, 11.91], [3.84, 5.91, 11.71], [0.08, 0.1, 13.03], [3.75, 2.54, 13.77], [3.82, 4.89, 13.89], [1.8, 2.96, 14.78], [1.85, 5.31, 15.08], [3.75, 1.25, 15.57], [3.76, 5.87, 16.29], [1.85, 1.78, 16.86], [1.88, 4.09, 17.06], [3.75, 2.35, 18.04], [3.79, 4.66, 18.24], [1.87, 0.57, 18.8], [1.87, 5.16, 19.51], [3.76, 1.11, 20.03], [3.83, 3.47, 20.31], [1.84, 1.63, 21.28], [5.69, 1.62, 2.1], [7.65, 3.42, 3.06], [7.63, 1.06, 3.37], [5.74, 5.11, 3.86], [5.72, 0.48, 4.56], [7.64, 4.55, 5.15], [7.65, 2.24, 5.37], [5.74, 3.97, 6.32], [5.74, 1.65, 6.54], [7.66, 5.69, 7.13], [7.65, 1.08, 7.78], [5.72, 5.18, 8.34], [5.74, 2.84, 8.59], [7.64, 4.54, 9.53], [7.59, 2.27, 9.66], [3.91, -0.19, 10.31], [5.93, 1.76, 11.37], [8.06, 3.24, 11.66], [7.7, 5.61, 11.63], [3.83, 0.23, 12.86], [7.36, 2.37, 13.59], [7.56, 4.68, 13.77], [5.63, 3.0, 14.83], [5.72, 5.35, 15.09], [7.51, 1.26, 15.55], [7.61, 5.86, 16.26], [5.64, 1.78, 16.87], [5.69, 4.1, 17.07], [7.56, 2.33, 18.03], [7.61, 4.64, 18.22], [5.67, 0.57, 18.81], [5.7, 5.16, 19.52], [7.58, 1.11, 20.02], [7.64, 3.46, 20.3], [5.66, 1.63, 21.28], [9.5, 1.62, 2.1], [11.46, 3.41, 3.05], [11.44, 1.06, 3.37], [9.54, 5.09, 3.88], [9.54, 0.49, 4.58], [11.47, 4.54, 5.14], [11.48, 2.24, 5.38], [9.56, 3.94, 6.31], [9.57, 1.65, 6.57], [11.49, 5.7, 7.1], [11.47, 1.12, 7.85], [9.59, 5.08, 8.31], [9.6, 2.75, 8.68], [11.52, 4.58, 9.59], [11.58, 2.24, 9.86], [7.69, 0.09, 10.34], [10.06, 1.9, 11.7], [12.12, 3.5, 11.76], [11.49, 5.8, 11.66], [7.61, 0.17, 13.03], [11.35, 2.39, 13.6], [11.4, 4.76, 13.79], [9.4, 2.93, 14.65], [9.47, 5.31, 14.96], [11.38, 1.27, 15.57], [11.36, 5.85, 16.26], [9.44, 1.8, 16.78], [9.49, 4.1, 16.99], [11.36, 2.34, 18.01], [11.38, 4.64, 18.22], [9.48, 0.6, 18.78], [9.5, 5.16, 19.51], [11.38, 1.11, 20.01], [11.44, 3.46, 20.3], [9.46, 1.63, 21.28], [3.68, 2.04, 11.86]]}, "notes_on_the_results": {"doubts": ["For C as an interstitial, at the boundary: its lowest form also has Si of the clean cell over 0.7 Å from any site, as when the guest pushes an atom aside or takes its place. Its routes don't pass that form, so its barriers assume equilibrium between the forms, and leaving it may take more."]}, "run_times": ["search for forms and paths on the learned potential PET-MAD (127 atoms): 7,956 s on 16 vCPUs (AMD EPYC).", "r²SCAN relaxations of forms, paths and saddles in the DFT code, 59 runs (97 to 127 atoms): 101 to 3,628 s each on 8 vCPUs (AMD EPYC, Intel Xeon).", "search for forms and paths on the learned potential PET-MAD, 16 runs (97 to 127 atoms): 3 to 3,221 s each on 8 vCPUs (AMD EPYC, Intel Xeon).", "r²SCAN single point, with a search for lower electronic states, in the DFT code, 19 runs (127 atoms): 31 to 39 s each on one H100.", "PBEsol stresses of the perfect crystal, for its lattice, in the DFT code (3 atoms): 6 s on 16 vCPUs (AMD EPYC).", "PBEsol single point, with a search for lower electronic states, in the DFT code, 7 runs (126 to 127 atoms): 19 to 24 s each on one H100.", "RPBE stresses of the perfect crystal, for its lattice, in the DFT code (3 atoms): 6 s on 16 vCPUs (AMD EPYC).", "RPBE single point, with a search for lower electronic states, in the DFT code, 7 runs (126 to 127 atoms): 17 to 26 s each on one H100.", "r²SCAN single point, with a search for lower electronic states, in the DFT code (126 atoms): 26 s on one H200.", "r²SCAN single point, with a search for lower electronic states, in the DFT code, 5 runs (96 to 97 atoms): 311 to 1,004 s each on 8 vCPUs (AMD EPYC, Intel Xeon).", "PBEsol single point, with a search for lower electronic states, in the DFT code, 4 runs (96 to 97 atoms): 169 to 234 s each on 8 vCPUs (AMD EPYC, AMD EPYC 9755, Intel Xeon).", "RPBE single point, with a search for lower electronic states, in the DFT code, 4 runs (96 to 97 atoms): 176 to 262 s each on 8 vCPUs (AMD EPYC, AMD EPYC 9755, Intel Xeon)."]}